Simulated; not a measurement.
{"series": "Reactions with GeH2 in the gas: insertion, at a precursor's F", "what_changes": "the precursor, which may be a fragment of one or the product of its earlier exchanges, and may never have been made", "about": "These values are gathered from the members' own records, and the series may have further members that aren't given here. A pair of members is compared in the methods that have both. The methods disagree on it if two put it in opposite orders, each by more than any stated margin, and it's otherwise too close to tell if one is within that margin. Signs are counted likewise. A percentage is null where the mean size is within the margin. Agreement between methods doesn't show that they're right.", "quantities": [{"quantity": "the reaction's enthalpy at 298 K, in kJ/mol", "methods_and_checks": ["Single points in def2-TZVPD in PySCF, on ωB97X-D3(BJ) structures (or in a few cases ωB97X-V's) that the learned potential OrbMol-v2 proposed, with harmonic thermal terms. Each is one reaction of free molecules in the gas, which was listed by rule, and the pair may react faster in another way. Against measurements on small molecules, ωB97M-V missed three of our five marks. Its reaction enthalpies are off by 7 kJ/mol on average (8%) in 27 cases with no transition metal, which passed, and by 20 (24%) in 14 with one, which missed. Its 16 rates of abstraction are off threefold on average, which passed. Its 12 other rates are off twentyfold, and their changes between like cases by 106%, which missed. The worst are its only two of transition metals: Ti(NMe2)4 with NH3 is ten million times too slow, for no known reason, and Fe(CO)4 with H2, which changes spin, 20,000 times too fast. Its 20 activation energies are off by 7 kJ/mol (42%), which missed. In that order CCSD(T), which lacks that Ti case, is off by 6%, 16%, elevenfold, eightfold and 21%. Four more cases have no calculated rate. Nearly all the rates are of silanes and germanes, and none is of Mo, W, Ru, Rh or Ir, nor of an exchange between centres, a silylation, an addition to an oxo or a transfer of O."], "members": [{"member": "AlF3 + GeH2 → Al(GeH2F)F2", "note": "Its own record has doubts. ", "ωB97M-V": -57.7, "PW6B95-D3(BJ)": -64.2, "PBE0-D3(BJ)": -80.0, "r²SCAN-D4": -78.9}, {"member": "GaF3 + GeH2 → Ga(GeH2F)F2", "note": "Its own record has doubts.", "ωB97M-V": -185.0, "PW6B95-D3(BJ)": -190.2, "PBE0-D3(BJ)": -201.8, "r²SCAN-D4": -206.4}, {"member": "HfF4 + GeH2 → Hf(GeH2F)F3", "note": "Its own record has doubts.", "ωB97M-V": -55.6, "PW6B95-D3(BJ)": -59.4, "PBE0-D3(BJ)": -63.6, "r²SCAN-D4": -72.4}, {"member": "InF3 + GeH2 → In(GeH2F)F2", "note": "Its own record has doubts.", "ωB97M-V": -235.7, "PW6B95-D3(BJ)": -243.1, "PBE0-D3(BJ)": -253.9, "r²SCAN-D4": -257.6}, {"member": "NbF5 + GeH2 → Nb(GeH2F)F4", "note": "Its own record has doubts.", "ωB97M-V": -82.0, "PW6B95-D3(BJ)": -90.7, "PBE0-D3(BJ)": -92.4, "r²SCAN-D4": -98.9}, {"member": "SiF4 + GeH2 → GeH2FSiF3", "note": "Its own record has doubts.", "ωB97M-V": -56.4, "PW6B95-D3(BJ)": -62.2, "PBE0-D3(BJ)": -78.4, "r²SCAN-D4": -77.7}, {"member": "TiF4 + GeH2 → Ti(GeH2F)F3", "note": "Its own record has doubts.", "ωB97M-V": -42.6, "PW6B95-D3(BJ)": -50.4, "PBE0-D3(BJ)": -52.9, "r²SCAN-D4": -62.6}, {"member": "WF6 + GeH2 → W(GeH2F)F5", "note": "Its own record has doubts.", "ωB97M-V": -61.9, "PW6B95-D3(BJ)": -70.0, "PBE0-D3(BJ)": -77.5, "r²SCAN-D4": -72.1}], "agreement": {"margin": 4.0, "all methods": {"on_each_member's_sign": {"agree": 8, "disagree": 0}, "on_each_pair's_order": {"agree": 22, "disagree": 2, "too_close_to_tell": 4}}, "PW6B95-D3(BJ) against ωB97M-V": {"on_each_member's_sign": {"agree": 8, "disagree": 0}, "on_each_pair's_order": {"agree": 25, "disagree": 0, "too_close_to_tell": 3}, "mean_difference": -6.66, "mean_absolute_difference_as_percent_of_the_mean_size": 6.9, "mean_absolute_difference_in_changes_between_members_as_percent_of_their_mean_size": 2.7}, "PBE0-D3(BJ) against ωB97M-V": {"on_each_member's_sign": {"agree": 8, "disagree": 0}, "on_each_pair's_order": {"agree": 23, "disagree": 0, "too_close_to_tell": 5}, "mean_difference": -15.5, "mean_absolute_difference_as_percent_of_the_mean_size": 15.9, "mean_absolute_difference_in_changes_between_members_as_percent_of_their_mean_size": 8.8}, "r²SCAN-D4 against ωB97M-V": {"on_each_member's_sign": {"agree": 8, "disagree": 0}, "on_each_pair's_order": {"agree": 22, "disagree": 2, "too_close_to_tell": 4}, "mean_difference": -18.7, "mean_absolute_difference_as_percent_of_the_mean_size": 19.3, "mean_absolute_difference_in_changes_between_members_as_percent_of_their_mean_size": 5.7}}}, {"quantity": "the enthalpy of the fastest path's highest saddle over the free reactants at 298 K, in kJ/mol", "methods_and_checks": ["Single points in def2-TZVPD in PySCF, on ωB97X-D3(BJ) structures (or in a few cases ωB97X-V's) that the learned potential OrbMol-v2 proposed, with harmonic thermal terms. Each is one reaction of free molecules in the gas, which was listed by rule, and the pair may react faster in another way. Against measurements on small molecules, ωB97M-V missed three of our five marks. Its reaction enthalpies are off by 7 kJ/mol on average (8%) in 27 cases with no transition metal, which passed, and by 20 (24%) in 14 with one, which missed. Its 16 rates of abstraction are off threefold on average, which passed. Its 12 other rates are off twentyfold, and their changes between like cases by 106%, which missed. The worst are its only two of transition metals: Ti(NMe2)4 with NH3 is ten million times too slow, for no known reason, and Fe(CO)4 with H2, which changes spin, 20,000 times too fast. Its 20 activation energies are off by 7 kJ/mol (42%), which missed. In that order CCSD(T), which lacks that Ti case, is off by 6%, 16%, elevenfold, eightfold and 21%. Four more cases have no calculated rate. Nearly all the rates are of silanes and germanes, and none is of Mo, W, Ru, Rh or Ir, nor of an exchange between centres, a silylation, an addition to an oxo or a transfer of O."], "members": [{"member": "AlF3 + GeH2 → Al(GeH2F)F2", "note": "Its own record has doubts.", "ωB97M-V": -47.4, "PW6B95-D3(BJ)": -53.2, "PBE0-D3(BJ)": -66.4, "r²SCAN-D4": -69.0}, {"member": "SiF4 + GeH2 → GeH2FSiF3", "note": "Its own record has doubts.", "ωB97M-V": 41.2, "PW6B95-D3(BJ)": 34.0, "PBE0-D3(BJ)": 28.8, "r²SCAN-D4": 21.6}, {"member": "WF6 + GeH2 → W(GeH2F)F5", "note": "Its own record has doubts.", "ωB97M-V": 18.2, "PW6B95-D3(BJ)": 10.7, "PBE0-D3(BJ)": 11.7, "r²SCAN-D4": 3.5}], "agreement": {"margin": 4.0, "all methods": {"on_each_member's_sign": {"agree": 2, "disagree": 0, "too_close_to_tell": 1}, "on_each_pair's_order": {"agree": 3, "disagree": 0}}, "PW6B95-D3(BJ) against ωB97M-V": {"on_each_member's_sign": {"agree": 3, "disagree": 0}, "on_each_pair's_order": {"agree": 3, "disagree": 0}, "mean_difference": -6.83, "mean_absolute_difference_as_percent_of_the_mean_size": 19.2, "mean_absolute_difference_in_changes_between_members_as_percent_of_their_mean_size": 1.9}, "PBE0-D3(BJ) against ωB97M-V": {"on_each_member's_sign": {"agree": 3, "disagree": 0}, "on_each_pair's_order": {"agree": 3, "disagree": 0}, "mean_difference": -12.6, "mean_absolute_difference_as_percent_of_the_mean_size": 35.5, "mean_absolute_difference_in_changes_between_members_as_percent_of_their_mean_size": 14.1}, "r²SCAN-D4 against ωB97M-V": {"on_each_member's_sign": {"agree": 2, "disagree": 0, "too_close_to_tell": 1}, "on_each_pair's_order": {"agree": 3, "disagree": 0}, "mean_difference": -18.6, "mean_absolute_difference_as_percent_of_the_mean_size": 52.3, "mean_absolute_difference_in_changes_between_members_as_percent_of_their_mean_size": 7.8}}}]}